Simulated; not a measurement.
{"series": "W at the Σ5 (001) twist boundary of fcc metals", "what_changes": "the host", "about": "These values are gathered from the members' own records, and the series may have further members that aren't given here. A pair of members is compared in the methods that have both. The methods disagree on it if two put it in opposite orders, each by more than any stated margin, and it's otherwise too close to tell if one is within that margin. Signs are counted likewise. A percentage is null where the mean size is within the margin. Agreement between methods doesn't show that they're right.", "quantities": [{"quantity": "segregation energy, in eV: the guest's lowest form at the boundary less its lowest in the bulk, so negative where it's bound", "methods_and_checks": ["r²SCAN relaxations, from a learned potential's search, with the other methods as single points on those structures, scaled to their own lattices. They're at 0 K, with one guest in a small periodic cell. In our tests on 14 cases in metals, twice the area moved the lowest segregation energy by 0.04 eV on average (6% of the mean size, and at most 0.20 eV), and the change in the work of separation by 0.05 eV on average (5% of the mean size, and at most 0.39 eV). Harder searches on other potentials found a form over 0.05 eV lower, in the bulk or at the boundary, in none of 40 random cases, and on the faces in 1 of 40. This sort missed its lab check, of segregation energies in metals. Differences between guests' enthalpies in one metal were off by 0.43 eV, or 139% of their measured size. The median of three of our higher-energy boundaries stood for a polycrystal. Ours is the lowest site's energy at 0 K, while a measurement is made hot, and averages over many sites."], "members": [{"member": "Rh", "r²SCAN": -0.17, "PBEsol": -0.18, "RPBE": -0.16}, {"member": "Ir", "r²SCAN": -0.21, "PBEsol": -0.21, "RPBE": -0.19}], "agreement": {"margin": 0.05, "all methods": {"on_each_member's_sign": {"agree": 2, "disagree": 0}, "on_each_pair's_order": {"agree": 0, "disagree": 0, "too_close_to_tell": 1}}, "PBEsol against r²SCAN": {"on_each_member's_sign": {"agree": 2, "disagree": 0}, "on_each_pair's_order": {"agree": 0, "disagree": 0, "too_close_to_tell": 1}, "mean_difference": -0.005, "mean_absolute_difference_as_percent_of_the_mean_size": 2.6, "mean_absolute_difference_in_changes_between_members_as_percent_of_their_mean_size": null}, "RPBE against r²SCAN": {"on_each_member's_sign": {"agree": 2, "disagree": 0}, "on_each_pair's_order": {"agree": 0, "disagree": 0, "too_close_to_tell": 1}, "mean_difference": 0.015, "mean_absolute_difference_as_percent_of_the_mean_size": 7.9, "mean_absolute_difference_in_changes_between_members_as_percent_of_their_mean_size": null}}}, {"quantity": "change in the ideal work of separation, in eV for each guest, when the boundary is parted into two free faces, with the guest in its lowest form on or just under either face", "methods_and_checks": ["r²SCAN relaxations, from a learned potential's search, with the other methods as single points on those structures, scaled to their own lattices. They're at 0 K, with one guest in a small periodic cell. In our tests on 14 cases in metals, twice the area moved the lowest segregation energy by 0.04 eV on average (6% of the mean size, and at most 0.20 eV), and the change in the work of separation by 0.05 eV on average (5% of the mean size, and at most 0.39 eV). Harder searches on other potentials found a form over 0.05 eV lower, in the bulk or at the boundary, in none of 40 random cases, and on the faces in 1 of 40. This sort passed its lab check, of the sign of a guest's effect on cohesion in metals. Most of those measurements are loose, and the size of the change is unchecked."], "members": [{"member": "Rh", "r²SCAN": -0.24, "PBEsol": -0.21, "RPBE": -0.22}, {"member": "Ir", "r²SCAN": -0.16, "PBEsol": -0.12, "RPBE": -0.14}], "agreement": {"margin": 0.05, "all methods": {"on_each_member's_sign": {"agree": 2, "disagree": 0}, "on_each_pair's_order": {"agree": 1, "disagree": 0}}, "PBEsol against r²SCAN": {"on_each_member's_sign": {"agree": 2, "disagree": 0}, "on_each_pair's_order": {"agree": 1, "disagree": 0}, "mean_difference": 0.035, "mean_absolute_difference_as_percent_of_the_mean_size": 17.5, "mean_absolute_difference_in_changes_between_members_as_percent_of_their_mean_size": 12.5}, "RPBE against r²SCAN": {"on_each_member's_sign": {"agree": 2, "disagree": 0}, "on_each_pair's_order": {"agree": 1, "disagree": 0}, "mean_difference": 0.02, "mean_absolute_difference_as_percent_of_the_mean_size": 10.0, "mean_absolute_difference_in_changes_between_members_as_percent_of_their_mean_size": 0.0}}}]}